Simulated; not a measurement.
{"formula": "TlScP2S6", "space_group": "Fdd2", "property": "effective masses", "method": {"name": "r²SCAN+rVV10 without spin–orbit coupling or phonons, as the bare bands' conductivity masses, averaged over each edge's carriers at 300 K", "program": "The DFT code and BoltzTraP2 26.3.1"}, "notes": ["A carrier's mass is the harmonic mean over directions.", "The distance to the next band is the least at one k-point, among the states within 0.1 eV of the edge.", "Spin–orbit coupling on its heavy atoms can change the masses markedly.", "Coordinates of k are in the reciprocal axes of the conventional cell.", "The remaining notes are on the crystal's structure and ground state.", "The gap in r²SCAN+rVV10 is typically 20 to 30% too narrow, by our tests."], "caution": "Some of these results are doubtful; see the notes after them.", "values": {"electron_mass_mₑ": 5.3, "electron_masses_by_direction_mₑ": {"along a": 4.6, "along c": 5.4, "along b": 6.2}, "electron_density_of_states_mass_mₑ": 8.4, "effective_density_of_conduction_states_at_300_K_per_cm3": 6.1e+20, "conduction_bottom_at": "near k = (0.65, 0, 0)", "distance_to_the_next_conduction_band_eV": 0.0, "hole_mass_mₑ": 2.3, "hole_masses_by_direction_mₑ": {"along b": 1.6, "along a": 2.3, "along c": 3.8}, "hole_density_of_states_mass_mₑ": 4.5, "effective_density_of_valence_states_at_300_K_per_cm3": 2.4e+20, "valence_top_at": "near k = (0.48, 0.37, 0.99)", "distance_to_the_next_valence_band_eV": 0.0}, "structure": {"cell": {"a": 9.099, "b": 10.906, "c": 22.124}, "sites": [["Tl", "8a", 0, 0, 0], ["Sc", "8a", 0, 0, 0.3419], ["P", "16b", 0.1003, 0.4379, 0.6792], ["S", "16b", 0.0147, 0.2365, 0.3605], ["S", "16b", 0.032, 0.2634, 0.6659], ["S", "16b", 0.0523, 0.2145, 0.511]], "relaxed_in": "r²SCAN+rVV10", "starting_structure": "a guess, made by putting other elements into another crystal's structure, and relaxing or resizing it with learned potentials"}, "ground_state": {"method": "r²SCAN+rVV10", "program": "dft", "energy_above_hull_meV_per_atom": 2, "magnetic_order": "none"}, "notes_on_the_results": {"on_the_method": {"known_error": "We have no test on bands as narrow as its electrons', whose masses depend strongly on the functional, and whose real carriers often hop as small polarons, while in our tests the holes' masses of nine semiconductors were 13% off HSE06's."}}, "run_times": {"this_property": ["r²SCAN+rVV10 single point with band energies, 5 runs (20 atoms, 25 k-points): from 13 s (bands at 27 k-points) to 99 s (bands at 320 k-points) on 16 vCPUs (Intel Xeon), summing to 4.9 min.", "r²SCAN+rVV10 single point with band energies, 2 runs (20 atoms, 25 k-points): 27 s (bands at 2 k-points) and 29 s (bands at 4 k-points) on 4 vCPUs (Intel Xeon).", "BoltzTraP2, band interpolation and Boltzmann transport (20 atoms, 8 bands, 393 irreducible k-points): 7 s on 4 vCPUs (Intel Xeon).", "Together these used 82 vCPU-minutes."]}}